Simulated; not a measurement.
{"material": "F-43m CdTe(110) on R3m RbIO₃(11-20)", "family": "junctions of semiconductors and insulators", "design": {"substrate": "RbIO3", "film": "CdTe", "fit": 1}, "method": "One abrupt interface between two stoichiometric slabs in vacuum, at 0 K, with the film strained to the substrate. Indices are on the axes of each space group's standard setting. Each crystal was relaxed beforehand in r²SCAN+rVV10 in VASP. The learned potential PET-MAD ranked its faces and endings, and with D3 chose the arrangement, and but for magnetic metals and some other magnets set the film's thinning and inner displacements and each slab's far face, which DFT holds as they are. r²SCAN+rVV10 in our DFT code (PAW, 480 eV, dipole correction) relaxed up to 6 Å on each side of the interface, and the same atoms of each slab alone, for up to three pairs of endings. The values are those of the pair with the highest work of separation less the cost of its two cuts, which is the potential's less what the bare slabs gain in DFT. Band edges are those of the unstrained bulk crystals in HSE06, plus any spin–orbit shift from r²SCAN in VASP, lined up by the atoms' potentials in each slab's middle, and followed to the interface along any field there.", "check_against_measurements": {"summary": "The valence offsets were compared with published measurements on 103 pairs, whatever face was measured, and the conduction offsets on 40, many of them derived from measured gaps. They were 0.91 and 0.93 eV off (root mean square). Half of the valence offsets were within 0.38 eV, but 19 missed by over 1 eV, and the worst by 3.9 eV. Sorted afterwards, those with a face that is said to be made neutral by a partly filled plane, or with a warning of a field, did no better than predicting no change, and those with a gap of over 6 eV were about 1.2 eV off. The work and the dipole are unchecked. About a fifth of the library was added after this comparison: most of its magnets, ordered alloys and semimetals, every crystal of over 24 atoms, and those with Pr, Nd or a noble gas.", "properties": {"valence offset": {"bar": "missed, with a mean error in a change of 0.92 eV, against a bar of 0.35 and 1.76 for predicting no change", "least_change_taken_as_resolved": "0.95 eV"}, "conduction offset": {"bar": "missed, with a mean error in a change of 0.70 eV, against a bar of 0.35 and 1.42 for predicting no change", "least_change_taken_as_resolved": "0.95 eV"}}}, "known_limit": "Our DFT code often warns that a k-mesh, which is shifted off Γ, lacks the crystal's symmetry. For 107 bulk crystals with that warning, the HSE06 gaps were within 0.1 eV of VASP's. Its effect on the slabs is untested.", "warnings": ["Nothing tests how far the two crystals would react in time, or whether this interface could be grown. Other faces, endings or oxygen contents can give very different values."], "substrate": {"formula": "RbIO3", "space_group": "R3m", "lattice_lengths_A": [6.315, 6.315, 7.751], "face": "(11-20)", "cells_in_the_ending": 1, "outer_planes_before_relaxing": "O, RbIO at 1.4 Å, O at 2.8 Å", "on_the_relaxed_bare_face": "each element's outermost atom lies at a depth of 0.0 Å for O, 1.0 Å for I and 1.2 Å for Rb", "hse06_gap_eV": 3.59, "r2scan_rvv10_gap_without_spin_orbit_coupling_eV": 3.05, "spin_orbit_coupling_included": true, "bare_ionisation_energy_eV": 6.67, "bare_electron_affinity_eV": 3.08}, "film": {"formula": "CdTe", "space_group": "F-43m", "lattice_lengths_A": [6.527, 6.527, 6.527], "face": "(110)", "cells_in_the_ending": 1, "outer_planes_before_relaxing": "CdTe, CdTe at 2.3 Å", "on_the_relaxed_bare_face": "each element's outermost atom lies at a depth of 0.0 Å for Te and 0.8 Å for Cd", "note": "The lattice lengths are the unstrained crystal's, and the bare levels the strained film's.", "hse06_gap_eV": 1.29, "r2scan_rvv10_gap_without_spin_orbit_coupling_eV": 1.17, "spin_orbit_coupling_included": true, "bare_ionisation_energy_eV": 5.38, "bare_electron_affinity_eV": 4.09}, "fit": "1 cell of CdTe(110) on 1 of RbIO₃(11-20), with [1-10] along [1-10-1], in 28.3 Å² and 50 atoms; the film is strained by −3.0% and −3.2% in the plane and +3.4% along its normal", "values": {"valence_offset_eV": 2.41, "conduction_offset_eV": 0.11, "work_of_separation_J_per_m2": 0.48, "shortest_distance_across_A": 2.42, "interface_dipole_eV": 1.13, "alignment": "between types I and II, as the two conduction edges are nearly level"}, "standard_errors": {}, "definitions": {"valence_offset_eV": "The film's valence edge less the substrate's.", "conduction_offset_eV": "The film's conduction edge less the substrate's.", "work_of_separation_J_per_m2": "The energy to part the interface into two relaxed slabs, with the film still strained.", "shortest_distance_across_A": "The shortest distance between an atom of the substrate and one of the film.", "interface_dipole_eV": "How far joining raises the film's levels against the substrate's, from where a common vacuum level puts them."}, "search": ["the learned potential PET-MAD, with D3's dispersion, relaxed 32 placings, and has a work of separation of 0.52 J/m² for this one", "RbIO₃ ends, before relaxing and in one cell of its face, in O, RbIO at 1.4 Å, O at 2.8 Å", "CdTe ends, before relaxing and in one cell of its face, in CdTe, CdTe at 2.3 Å"], "other_endings": [], "bonding": "shortest distance across 2.42 Å (Cd–O, the film's atom first); contacts within 1.17 times their covalent radii and 0.7 Å of both atoms' shortest: Cd–O 3.5 per nm² at 2.42 Å, Te–Rb 3.5 per nm² at 3.66 Å", "structure": {"cell_A": [[4.468, 0.0, 0.0], [0.013, 6.324, 0.0], [0.0, 0.0, 56.0]], "symbols": "O Rb I O O O Rb I O O O Rb I O O O Rb I O O O Rb I O O O Rb I O O Cd Te Cd Te Cd Te Cd Te Cd Te Cd Te Cd Te Cd Te Cd Te Cd Te", "substrate_atoms": 30, "positions_from_the_learned_potential_A": [[2.28, 1.74, 7.13], [0.04, 3.22, 8.34], [2.33, 0.27, 8.19], [4.14, 6.24, 8.25], [2.1, 1.08, 9.81], [2.16, 4.35, 9.98], [4.45, 6.26, 11.42], [2.3, 3.22, 11.41], [4.12, 2.99, 11.41], [2.15, 4.41, 12.8], [2.14, 1.25, 13.19], [0.01, 3.16, 14.57], [2.29, 0.08, 14.57], [4.11, 6.19, 14.57], [2.14, 1.25, 15.95], [2.15, 4.41, 16.35], [0.0, 0.0, 17.73], [2.3, 3.24, 17.73], [4.1, 3.03, 17.73], [2.15, 4.41, 19.11], [2.14, 1.25, 19.51], [4.45, 3.1, 20.82], [2.28, 0.04, 20.88], [4.12, 6.14, 20.9], [2.13, 1.17, 22.33], [2.03, 4.27, 22.59], [0.04, 6.17, 23.98], [2.35, 3.19, 24.02], [4.15, 3.02, 23.79], [2.3, 4.52, 25.32], [0.01, 0.04, 48.03], [2.26, 5.0, 48.87], [2.25, 3.78, 46.35], [0.02, 2.08, 46.18], [0.01, 0.52, 43.87], [2.26, 5.17, 43.87], [2.25, 3.68, 41.49], [0.02, 2.01, 41.49], [0.01, 0.52, 39.1], [2.26, 5.17, 39.1], [2.25, 3.68, 36.72], [0.02, 2.01, 36.72], [0.01, 0.52, 34.33], [2.26, 5.17, 34.33], [2.25, 3.68, 31.95], [0.02, 2.01, 31.95], [0.01, 0.59, 29.5], [2.26, 5.22, 29.62], [2.27, 3.51, 27.45], [0.03, 1.87, 27.07]], "relaxed_positions_A": [[2.28, 1.74, 7.13], [0.04, 3.22, 8.34], [2.33, 0.27, 8.19], [4.14, 6.24, 8.25], [2.1, 1.08, 9.81], [2.16, 4.35, 9.98], [4.45, 6.26, 11.42], [2.3, 3.22, 11.41], [4.12, 2.99, 11.41], [2.15, 4.41, 12.8], [2.14, 1.25, 13.19], [0.01, 3.16, 14.57], [2.29, 0.08, 14.57], [4.11, 6.19, 14.57], [2.14, 1.25, 15.95], [2.15, 4.41, 16.35], [0.0, 0.0, 17.73], [2.3, 3.24, 17.73], [4.1, 3.03, 17.73], [2.15, 4.41, 19.11], [2.14, 1.25, 19.51], [4.46, 3.13, 20.86], [2.29, 0.07, 20.89], [4.11, 6.17, 20.88], [2.14, 1.2, 22.3], [2.05, 4.32, 22.6], [0.06, 6.22, 24.01], [2.38, 3.27, 24.04], [4.16, 3.07, 23.79], [2.33, 4.58, 25.31], [0.03, 0.08, 48.06], [2.27, 5.04, 48.9], [2.27, 3.82, 46.38], [0.03, 2.13, 46.21], [0.03, 0.57, 43.9], [2.27, 5.22, 43.9], [2.27, 3.73, 41.52], [0.03, 2.06, 41.52], [0.03, 0.57, 39.13], [2.27, 5.22, 39.13], [2.27, 3.73, 36.75], [0.03, 2.06, 36.75], [0.03, 0.57, 34.36], [2.27, 5.22, 34.36], [2.27, 3.73, 31.98], [0.03, 2.06, 31.98], [0.03, 0.64, 29.55], [2.28, 5.27, 29.63], [2.27, 3.54, 27.49], [0.04, 1.91, 27.08]], "largest_force_eV_per_A": 0.051}, "run_times": ["structure search with the learned potential PET-MAD and D3 (50 atoms): 189 s on 16 vCPUs (AMD EPYC).", "r²SCAN+rVV10 potentials and edges of a bulk crystal in our DFT code, 2 runs (2 to 5 atoms): 4 to 5 s each on 16 vCPUs (AMD EPYC).", "HSE06 band edges of a bulk crystal in our DFT code, 2 runs (2 to 5 atoms): 7 to 9 s each on 16 vCPUs (AMD EPYC).", "r²SCAN+rVV10 relaxation of a slab in our DFT code, 3 runs (20 to 50 atoms): 18 to 229 s each on 16 vCPUs (AMD EPYC, Intel Xeon).", "r²SCAN+rVV10 single point of a slab in our DFT code, 3 runs (20 to 50 atoms): 20 to 70 s each on 16 vCPUs (AMD EPYC)."]}